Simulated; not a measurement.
{"reaction": "AlH(CH3)2 + SiH(CH3)3 → AlH2(CH3) + Si(CH3)4", "what": "Exchange of ligands in the gas: CH3 on Al changes places with H on the Si of SiH(CH3)3.", "about": "One reaction of two uncharged molecules in the gas. The first is a precursor for atomic layer or chemical vapour deposition, a fragment of one or the product of its earlier exchanges, and the other a co-reactant, etchant, by-product or radical that it may meet. Such reactions run where doses overlap, and are only analogues of those on a surface. The reaction was listed by rule, so the same pair may react faster in another way, and its molecules may never have been made. Each is taken as a monomer, though some, such as BH3 and many of Al's, dimerise. Formulas show which atoms are joined, and no multiple bonds.", "method": {"program": "PySCF 2.15.1, in Gaussian basis sets with density fitting. Elements beyond Kr have scalar-relativistic core potentials, and lighter ones no relativity.", "search": "The learned potential OrbMol-v2 searched each molecule's shapes, conformers and spins. It sought the path from random guesses with the bonds half made, and by drawing the free molecules together, and followed each saddle down on both sides. Isomers of one complex are taken to interconvert freely.", "structures": "The lowest few forms of each molecule and the lowest path's saddles were relaxed in ωB97X-D3(BJ), in def2-TZVP with def2-SVP on C and H. So were that path's intermediates, and the reactants' complex and the deepest one where the potential binds them by over 34 kJ/mol, in one whole spin. That functional also gave the harmonic vibrations (by finite differences), the dipoles, the Mayer bond orders and the Hirshfeld charges, whose free atoms are spherical, spin-restricted Hartree–Fock ones.", "energies": "Single points on those structures in def2-TZVPD, with no counterpoise correction. ωB97M-V is the main method, and each molecule has the spin that is lowest in it. Open shells are unrestricted, and so is a singlet saddle, pair's complex or molecule with a partly filled d shell, where ωB97X-D3(BJ) finds that lower. Those states were tested for stability only in that functional, from which the others start. The d⁰ molecules of Cr, Ru and Os were tested too, unless a doubt says otherwise, but are taken as open shells only where all four functionals prefer that by 8 kJ/mol or more, since exact exchange favours it. Other singlet molecules are restricted and untested. r²SCAN has no exact exchange, and usually puts barriers too low. Spin–orbit coupling is left out, but for the levels of free O, OH and halogen atoms, which are from separate first-order PBE0 runs in our DFT code.", "CCSD(T)": "On restricted Hartree–Fock orbitals with a frozen core, in def2-TZVPP, plus MP2's change on going to def2-QZVPP. It isn't extrapolated to a complete basis. Transition metals' outer s and p shells, and the d shells of Ga to Br and In to I, are correlated in these valence bases with no counterpoise correction, which overbinds their saddles and complexes (by up to 26 kJ/mol, or 39%, in a few tests in MP2).", "thermal_terms": "Ideal gases at 1 bar, of rigid rotors with unscaled harmonic vibrations, each in one conformer. The entropy of modes under about 100 cm⁻¹ is damped by Grimme's formula. All the methods share these terms.", "rates": "Transition-state theory from the free reactants over each saddle, with Eckart's tunnelling. That is in series with their meeting, as hard spheres 5 Å across, and with the products' parting, by detailed balance with such a meeting (or for a single product, with its falling apart at kT/h). They're forward rates, in the limit of high pressure, with any complex in a steady state. An error of 10 kJ/mol changes one eightfold at 300 °C. The shared entropies' error can be tenfold too, and isn't in the spread."}, "known_errors": ["Against measurements on small molecules, ωB97M-V missed three of our five marks. Its reaction enthalpies are off by 7 kJ/mol on average (8%) in 27 cases with no transition metal, which passed, and by 20 (24%) in 14 with one, which missed. Its 16 rates of abstraction are off threefold on average, which passed. Its 12 other rates are off twentyfold, and their changes between like cases by 106%, which missed. The worst are its only two of transition metals: Ti(NMe2)4 with NH3 is ten million times too slow, for no known reason, and Fe(CO)4 with H2, which changes spin, 20,000 times too fast. Its 20 activation energies are off by 7 kJ/mol (42%), which missed. In that order CCSD(T), which lacks that Ti case, is off by 6%, 16%, elevenfold, eightfold and 21%. Four more cases have no calculated rate. Nearly all the rates are of silanes and germanes, and none is of Mo, W, Ru, Rh or Ir, nor of an exchange between centres, a silylation, an addition to an oxo or a transfer of O.", "In 47 random cases with a rate, most of them small, a separate search from other random starts gave one over ten times higher in 1 (2%), by 300,000 times, and over ten times lower in 2.", "DFT refines only the potential's lowest saddle for a stage, unless that fails. "], "molecules": {"AlH(CH3)2": {"spin": "singlet", "reacting_bonds": ["Al–C 1.95 Å, order 1.06"], "charges_e": ["Al +0.55"], "dipole_D": 0.75, "symmetry_number": 2}, "SiH(CH3)3": {"spin": "singlet", "reacting_bonds": ["Si–H 1.49 Å, order 0.94"], "charges_e": ["Si +0.36"], "dipole_D": 0.64, "symmetry_number": 3}, "AlH2(CH3)": {"spin": "singlet", "reacting_bonds": ["Al–H 1.59 Å, order 0.95"], "charges_e": ["Al +0.52"], "dipole_D": 0.82, "symmetry_number": 2}, "Si(CH3)4": {"spin": "singlet", "reacting_bonds": ["Si–C 1.88 Å, order 1.12"], "charges_e": ["Si +0.39"], "dipole_D": 0.0, "symmetry_number": 12}}, "reaction_enthalpy_at_298_K_kJ_mol": {"ωB97M-V": -2.6, "PW6B95-D3(BJ)": -0.2, "PBE0-D3(BJ)": -1.8, "r²SCAN-D4": -0.4, "CCSD(T)": -2.1, "range": "2.4 kJ/mol, of values near zero", "signs": "too near zero to tell"}, "of_which_zero_point_kJ_mol": -1.6, "reaction_entropy_at_298_K_J_mol_K": -23.7, "ωB97M-V_reaction_free_energy_at_1_bar_kJ_mol": {"100 °C": 5.9, "200 °C": 7.8, "300 °C": 9.5, "400 °C": 11.1}, "paths": [{"whole_spin": "singlet", "tries": 128, "path": "The lowest found. A lower one may exist.", "stages": [{"saddle_between": "the reactants' complex and the products' complex, by descents on the potential, whose saddle is like this one", "imaginary_mode_cm-1": "270i", "enthalpy_over_the_free_reactants_at_298_K_kJ_mol": {"ωB97M-V": 89.7, "PW6B95-D3(BJ)": 82.2, "PBE0-D3(BJ)": 77.4, "r²SCAN-D4": 76.7, "CCSD(T)": 92.6, "range": "15.9 kJ/mol, 19% of their mean size", "signs": "agree"}, "of_which_zero_point_kJ_mol": 10.9, "entropy_at_298_K_J_mol_K": -181.4, "parting": ["Al–C 2.04 Å, order 0.71", "Si–H 1.70 Å, order 0.43"], "forming": ["Al–H 1.65 Å, order 0.45", "Si–C 2.43 Å, order 0.40"], "other_bonds_between_the_two": ["Al–Si 2.68 Å, order 0.28"], "charge_on_the_first_reactants_atoms_e": -0.08, "structure_Å": "Al 0.00 0.00 0.00; C 1.82 0.58 0.44; H 1.92 0.79 1.52; H 2.10 1.50 -0.10; H 2.57 -0.19 0.19; C -1.31 1.54 0.32; H -1.05 1.30 1.38; H -1.03 2.59 0.20; H -2.40 1.43 0.28; H -0.68 -1.35 0.51; C -2.35 2.69 -2.04; H -2.64 2.86 -3.09; H -1.84 3.61 -1.69; H -3.27 2.56 -1.45; Si -1.23 1.17 -2.08; H -0.12 -0.04 -1.65; C -2.34 -0.20 -2.68; H -2.79 -0.72 -1.82; H -3.16 0.19 -3.31; H -1.78 -0.95 -3.25; C 0.17 1.77 -3.19; H -0.18 2.48 -3.94; H 0.67 0.92 -3.68; H 0.93 2.28 -2.57"}], "lowest_complexes_found": [{"what": "the reactants' complex", "enthalpy_over_the_free_reactants_at_298_K_kJ_mol": {"ωB97M-V": -33.3, "PW6B95-D3(BJ)": -36.9, "PBE0-D3(BJ)": -38.4, "r²SCAN-D4": -37.0, "range": "5.1 kJ/mol, 14% of their mean size", "signs": "agree"}, "entropy_at_298_K_J_mol_K": -147.6, "parting": ["Al–C 1.96 Å, order 1.06", "Si–H 1.52 Å, order 0.72"], "forming": ["Al–H 1.91 Å, order 0.20", "Si–C 3.96 Å, order 0.00"], "other_bonds_between_the_two": ["Al–Si 3.09 Å, order 0.13"], "charge_on_the_first_reactants_atoms_e": -0.18}]}], "rates": {"°C": [100, 200, 300, 400], "log10_rate_constant_cm3_per_molecule_and_s": {"ωB97M-V": [-28.4, -25.6, -23.7, -22.4], "PW6B95-D3(BJ)": [-27.4, -24.8, -23.1, -21.8], "PBE0-D3(BJ)": [-26.7, -24.3, -22.6, -21.4], "r²SCAN-D4": [-26.6, -24.2, -22.6, -21.4], "CCSD(T)": [-28.8, -25.9, -24.0, -22.6], "range": [2.2, 1.7, 1.4, 1.2]}, "ωB97M-V_log10_chance_per_collision": [-19.0, -16.3, -14.4, -13.1], "ωB97M-V_limited_at_300_°C_by": "a saddle", "ωB97M-V_tunnelling_factor_at_the_highest_saddle": [1.0, 1.0, 1.0, 1.0]}, "run_times": ["search over shapes, conformers and spins, with the learned potential OrbMol-v2, 4 runs (7 to 17 atoms): 15 to 30 s each on 4 vCPUs (AMD EPYC, Intel Xeon).", "ωB97X-D3(BJ) relaxations and vibrations, and single points in four functionals, in PySCF, 3 runs (7 to 14 atoms): 45 to 213 s each on 4 vCPUs (AMD EPYC).", "ωB97X-D3(BJ) relaxations and vibrations, and single points in four functionals, in PySCF (17 atoms): 282 s on 8 vCPUs (AMD EPYC).", "search for a reaction's path, with the learned potential OrbMol-v2, 2 runs (24 atoms): 505 to 722 s each on 16 vCPUs (Intel Xeon).", "ωB97X-D3(BJ) saddle search and vibrations, and single points in four functionals, in PySCF (24 atoms): 1,496 s on 8 vCPUs (AMD EPYC).", "ωB97X-D3(BJ) relaxation of a complex, its vibrations, and single points in four functionals, in PySCF (24 atoms): 1,611 s on 8 vCPUs (AMD EPYC).", "CCSD(T) in a triple-zeta basis, and MP2 in that and a quadruple-zeta one, in PySCF (24 atoms): 3,304 s on 32 vCPUs (AMD EPYC).", "CCSD(T) in a triple-zeta basis, and MP2 in that and a quadruple-zeta one, in PySCF, 2 runs (7 to 10 atoms): 32 to 158 s each on 4 vCPUs (AMD EPYC).", "CCSD(T) in a triple-zeta basis, and MP2 in that and a quadruple-zeta one, in PySCF (14 atoms): 525 s on 8 vCPUs (Intel Xeon).", "CCSD(T) in a triple-zeta basis, and MP2 in that and a quadruple-zeta one, in PySCF (17 atoms): 1,135 s on 16 vCPUs (AMD EPYC)."]}